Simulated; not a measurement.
{"series": "The ideal strength of wurtzite crystals in shear on (1 1 -2 0) along [0 0 0 1]", "what_changes": "the crystal", "about": "These values are gathered from the members' own records, and the series may have further members that aren't given here. A pair of members is compared in the methods that have both. The methods disagree on it if two put it in opposite orders, each by more than any stated margin, and it's otherwise too close to tell if one is within that margin. Signs are counted likewise. A percentage is null where the mean size is within the margin. Agreement between methods doesn't show that they're right.", "quantities": [{"quantity": "the peak stress, in GPa", "methods_and_checks": ["The ideal strength is the first peak of the true stress against the engineering strain, along a path that keeps the cell's periodicity and the symmetry that the load leaves. It is an upper bound for a crystal with no defects, and real ones usually fail far below it. Each functional followed its own path in VASP 6.6.1 (a patched build), but any value of HSE06's is an estimate from a single point. On the cases calculated so far, the main method missed its check against published measurements, most of them taken from abstracts or at second hand: a crystal's lowest limit in shear differed from the stress at an indenter's first pop-in by 38% (1.9 GPa) at the median of 22 crystals, and was the higher in 12, and the order was right in 83% of the pairs whose measurements differ by over 30%."], "members": [{"member": "wurtzite AlN", "note": "In r²SCAN the path becomes unstable at about 25.4% strain and 27.4 GPa, which is 95% of its highest stress, by a long elastic wave that runs along about (-0.9, 0, 0.5) in x, y and z and moves the atoms along (-0.4, 0, -0.9). Beyond that the crystal would leave this path. It may fail there, or turn into a less symmetric form that carries more, which wasn't followed.", "r2SCAN": 28.7, "PBEsol": 24.2, "RPBE": 25.6, "HSE06": 28.0}, {"member": "wurtzite ZnO", "note": "In r²SCAN the path becomes unstable at about 27.3% strain and 9.84 GPa, which is 97% of its highest stress, by a long elastic wave that runs along about (-0.8, 0, 0.5) in x, y and z and moves the atoms along (-0.3, 0, -0.9). Beyond that the crystal would leave this path. It may fail there, or turn into a less symmetric form that carries more, which wasn't followed.", "r2SCAN": 10.2, "PBEsol": 9.83, "RPBE": 10.7, "HSE06": 11.7}, {"member": "wurtzite GaN", "note": "In r²SCAN the path becomes unstable at about 31.7% strain and 27.2 GPa, which is 95% of its highest stress, by a long elastic wave that runs along about (-0.9, 0, 0.5) in x, y and z and moves the atoms along (-0.4, 0, -0.9). Beyond that the crystal would leave this path. It may fail there, or turn into a less symmetric form that carries more, which wasn't followed.", "r2SCAN": 28.8, "PBEsol": 26.1, "RPBE": 25.3, "HSE06": 29.6}], "agreement": {"margin": 0.2, "all methods": {"on_each_member's_sign": {"agree": 3, "disagree": 0}, "on_each_pair's_order": {"agree": 2, "disagree": 1}}, "PBEsol against r2SCAN": {"on_each_member's_sign": {"agree": 3, "disagree": 0}, "on_each_pair's_order": {"agree": 2, "disagree": 0, "too_close_to_tell": 1}, "mean_difference": -2.52, "mean_absolute_difference_as_percent_of_the_mean_size": 11.2, "mean_absolute_difference_in_changes_between_members_as_percent_of_their_mean_size": 22.2}, "RPBE against r2SCAN": {"on_each_member's_sign": {"agree": 3, "disagree": 0}, "on_each_pair's_order": {"agree": 2, "disagree": 0, "too_close_to_tell": 1}, "mean_difference": -2.03, "mean_absolute_difference_as_percent_of_the_mean_size": 10.5, "mean_absolute_difference_in_changes_between_members_as_percent_of_their_mean_size": 21.5}, "HSE06 against r2SCAN": {"on_each_member's_sign": {"agree": 3, "disagree": 0}, "on_each_pair's_order": {"agree": 2, "disagree": 0, "too_close_to_tell": 1}, "mean_difference": 0.533, "mean_absolute_difference_as_percent_of_the_mean_size": 4.4, "mean_absolute_difference_in_changes_between_members_as_percent_of_their_mean_size": 11.8}}}, {"quantity": "the strain at the peak, in per cent", "methods_and_checks": ["The ideal strength is the first peak of the true stress against the engineering strain, along a path that keeps the cell's periodicity and the symmetry that the load leaves. It is an upper bound for a crystal with no defects, and real ones usually fail far below it. Each functional followed its own path in VASP 6.6.1 (a patched build), but any value of HSE06's is an estimate from a single point. On the cases calculated so far, the main method missed its check against published measurements, most of them taken from abstracts or at second hand: a crystal's lowest limit in shear differed from the stress at an indenter's first pop-in by 38% (1.9 GPa) at the median of 22 crystals, and was the higher in 12, and the order was right in 83% of the pairs whose measurements differ by over 30%."], "members": [{"member": "wurtzite AlN", "note": "In r²SCAN the path becomes unstable at about 25.4% strain and 27.4 GPa, which is 95% of its highest stress, by a long elastic wave that runs along about (-0.9, 0, 0.5) in x, y and z and moves the atoms along (-0.4, 0, -0.9). Beyond that the crystal would leave this path. It may fail there, or turn into a less symmetric form that carries more, which wasn't followed.", "r2SCAN": 28.0, "PBEsol": 28.0, "RPBE": 29.2}, {"member": "wurtzite ZnO", "note": "In r²SCAN the path becomes unstable at about 27.3% strain and 9.84 GPa, which is 97% of its highest stress, by a long elastic wave that runs along about (-0.8, 0, 0.5) in x, y and z and moves the atoms along (-0.3, 0, -0.9). Beyond that the crystal would leave this path. It may fail there, or turn into a less symmetric form that carries more, which wasn't followed.", "r2SCAN": 29.4, "PBEsol": 30.3, "RPBE": 31.5}, {"member": "wurtzite GaN", "note": "In r²SCAN the path becomes unstable at about 31.7% strain and 27.2 GPa, which is 95% of its highest stress, by a long elastic wave that runs along about (-0.9, 0, 0.5) in x, y and z and moves the atoms along (-0.4, 0, -0.9). Beyond that the crystal would leave this path. It may fail there, or turn into a less symmetric form that carries more, which wasn't followed.", "r2SCAN": 36.8, "PBEsol": 35.0, "RPBE": 38.5}], "agreement": {"margin": 2.0, "all methods": {"on_each_member's_sign": {"agree": 3, "disagree": 0}, "on_each_pair's_order": {"agree": 2, "disagree": 0, "too_close_to_tell": 1}}, "PBEsol against r2SCAN": {"on_each_member's_sign": {"agree": 3, "disagree": 0}, "on_each_pair's_order": {"agree": 2, "disagree": 0, "too_close_to_tell": 1}, "mean_difference": -0.3, "mean_absolute_difference_as_percent_of_the_mean_size": 2.9, "mean_absolute_difference_in_changes_between_members_as_percent_of_their_mean_size": 30.7}, "RPBE against r2SCAN": {"on_each_member's_sign": {"agree": 3, "disagree": 0}, "on_each_pair's_order": {"agree": 2, "disagree": 0, "too_close_to_tell": 1}, "mean_difference": 1.67, "mean_absolute_difference_as_percent_of_the_mean_size": 5.3, "mean_absolute_difference_in_changes_between_members_as_percent_of_their_mean_size": 10.2}}}]}